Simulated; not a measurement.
{"material": "Fd-3m Ge(100) on Pca2₁ Bi₂WO₆(010)", "family": "junctions of semiconductors and insulators", "design": {"substrate": "Bi2WO6", "film": "Ge", "fit": 1}, "method": "Our DFT code. r²SCAN+rVV10 with PAW at 480 eV and a dipole correction, on two stoichiometric slabs that meet at one interface, in vacuum. A metal's slab is about 12 Å thick, and another's about 18 to 22 Å, or less in the densest crystals. The learned potential PET-MAD, with D3, thins the strained film, relaxes each slab's far face, and searches the placings of a few stored endings. It moves a magnetic metal, and some other magnets, only as a whole, and those thin as a usual metal does. For up to three pairs of endings, DFT then relaxes up to 6 Å on each side of the interface, with the rest of the film rigid, and the same atoms of each slab alone. The values are those of the pair with the highest work of separation less the cost of its two cuts, which is the potential's less what the bare slabs gain in DFT. Band edges are the unstrained bulk crystals' in HSE06, plus spin–orbit shifts from r²SCAN in VASP where an element is as heavy as Cu (in a magnet, only with Se, Br, Te or I). They are lined up by the atoms' potentials in each slab's middle, and followed to the interface along any field there. Where a metal's carriers enter r²SCAN's own bands, they are read just behind the relaxed atoms. The crystals were relaxed once beforehand in VASP's r²SCAN+rVV10, and PET-MAD ranked their faces.", "check_against_measurements": {"summary": "The valence offsets were compared with published measurements on 103 pairs, whatever face was measured, and the conduction offsets on 40, many of them derived from measured gaps. They were 0.91 and 0.93 eV off (root mean square). Half of the valence offsets were within 0.38 eV, but 19 missed by over 1 eV, and the worst by 3.9 eV. Sorted afterwards, those with a face that is said to be made neutral by a partly filled plane, or with a warning of a field, did no better than predicting no change, and those with a gap of over 6 eV were about 1.2 eV off. The work and the dipole are unchecked. About a fifth of the library was added after this comparison: most of its magnets, ordered alloys and semimetals, every crystal of over 24 atoms, and those with Pr, Nd or a noble gas.", "properties": {"valence offset": {"bar": "missed, with a mean error in a change of 0.92 eV, against a bar of 0.35 and 1.76 for predicting no change", "least_change_taken_as_resolved": "0.95 eV"}, "conduction offset": {"bar": "missed, with a mean error in a change of 0.70 eV, against a bar of 0.35 and 1.42 for predicting no change", "least_change_taken_as_resolved": "0.95 eV"}}}, "known_limit": "Our DFT code often warns that a k-mesh, which is shifted off Γ, lacks the crystal's symmetry. For 107 bulk crystals with that warning, the HSE06 gaps were within 0.1 eV of VASP's. Its effect on the slabs is untested.", "no_result": "The band edges of bulk Bi₂WO₆ couldn't be calculated, so no DFT was run on the interface. The electrons did not reach self-consistency.", "run_times": ["r²SCAN+rVV10 potentials and edges of a bulk crystal in our DFT code, 2 runs (2 to 36 atoms): 3 to 12 s each on 16 vCPUs (AMD EPYC).", "HSE06 band edges of a bulk crystal in our DFT code (36 atoms): 23 s on 60 vCPUs (AMD EPYC).", "HSE06 band edges of a bulk crystal in our DFT code (2 atoms): 4 s on 16 vCPUs (AMD EPYC).", "structure search with the learned potential PET-MAD and D3 (108 atoms): 387 s on 16 vCPUs (AMD EPYC)."]}